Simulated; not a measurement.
{"formula": "GdAt3", "space_group": "R-3", "property": "magnetic ground state among collinear orders", "method": {"name": "r²SCAN+rVV10", "program": "dft", "known_error": "On compounds whose moments are Gd's in our tests, it told rightly whether a magnet has a net moment or is an antiferromagnet in 74 of 88, and gave a net moment to 14 of the 68 antiferromagnets."}, "notes": ["The moments are spins alone, and a site's is that within a sphere whose radius is about 0.4 of its atom's shortest bond.", "The values with spin–orbit coupling rest on a further run, with no atom moved and the spins started along c. All the others leave it out.", "Nearly all the compounds of At from which the hull is built are copies of like elements' compounds, so a missing competing phase is likelier than usual.", "Spin–orbit coupling, left out unless a result names it, is strong in At. In our r²SCAN tests it raised four astatides' formation energies by 0.2 eV per At atom, lowered KAtF₄'s by as much, and narrowed the astatides' gaps by up to 0.9 eV.", "The gap in r²SCAN+rVV10 is typically 20 to 30% too narrow, by our tests.", "With spin–orbit coupling a gap in r²SCAN+rVV10 is usually too narrow, so it needn't be nearer the real one than the gap without."], "caution": "Some of these results are doubtful; see the notes after them.", "values": {"magnetic_order": "antiferromagnetic", "kind_of_order_is_decided_in_this_method": true, "net_moment_μB_per_formula_unit": 0.0, "site_moments_μB": {"Gd": [7.03, -7.03]}, "with_spin_orbit": {"sizes_of_spin_moments_μB": {"Gd": 7.0}}, "without_it_on_the_same_k_points": {"sizes_of_spin_moments_μB": {"Gd": 7.03}}, "list_of_orders": [{"order": "the ground state's order (spins opposed in all of the Gd–Gd pairs at 4.44 Å and all at 7.12 Å)", "energy_meV_per_magnetic_atom": -0.8}, {"order": "spins opposed in all of the Gd–Gd pairs at 4.44 Å and none at 7.12 Å", "energy_meV_per_magnetic_atom": -0.7}, {"order": "spins opposed in 2/3 of the Gd–Gd pairs at 4.44 Å and none at 7.12 Å", "energy_meV_per_magnetic_atom": -0.6}, {"order": "spins opposed in 2/3 of the Gd–Gd pairs at 4.44 Å and all at 7.12 Å", "energy_meV_per_magnetic_atom": -0.6}, {"order": "parallel spins", "energy_meV_per_magnetic_atom": 0}]}, "structure": {"cell": {"a": 7.692, "c": 21.4}, "sites": [["Gd", "6c", 0, 0, 0.1663], ["At", "18f", 0.0009, 0.3373, 0.4141]], "relaxed_in": "r²SCAN+rVV10", "starting_structure": "a guess, made by putting other elements into another crystal's structure, with its cell estimated from like compounds, by learned potentials and a fit to DFT's volumes"}, "ground_state": {"method": "r²SCAN+rVV10", "program": "dft", "energy_above_hull_meV_per_atom": 0}, "notes_on_the_results": {"notes": ["By their coarse meshes of k-points, the list's energies can be several meV off.", "The lowest orders that were compared lie within 1 meV per magnetic atom of each other, so in this method the crystal would order only below about 10 K, if at all, unless other pairs of spins couple more strongly.", "Spins are opposed in all of the Gd–Gd pairs at 4.44 Å. The spins form alternating (101) layers, 2.1 to 4.2 Å apart.", "This is the lowest state found from eight collinear starts. The list's distances and energies, per Gd, are from rougher runs with fewer k-points, on the structure relaxed from parallel spins. With the two compared states relaxed and with the full k-points, this state lies 0.5 meV per Gd below parallel spins. The list leaves out further states, from −0.4 up."]}}